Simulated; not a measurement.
{"material": "Fm-3m CdO(100) on F-43m ScPtSb(100)", "family": "junctions of semiconductors and insulators", "design": {"substrate": "ScPtSb", "film": "CdO", "fit": 1}, "method": "One abrupt interface between two stoichiometric slabs in vacuum, at 0 K, with the film strained to the substrate. Indices are on the axes of each space group's standard setting. Each crystal was relaxed beforehand in r²SCAN+rVV10 in VASP. The learned potential PET-MAD ranked its faces and endings, and with D3 chose the arrangement, and but for magnetic metals and some other magnets set the film's thinning and inner displacements and each slab's far face, which DFT holds as they are. r²SCAN+rVV10 in our DFT code (PAW, 480 eV, dipole correction) relaxed up to 6 Å on each side of the interface, and the same atoms of each slab alone, for up to three pairs of endings. The values are those of the pair with the highest work of separation less the cost of its two cuts, which is the potential's less what the bare slabs gain in DFT. Band edges are those of the unstrained bulk crystals in HSE06, plus any spin–orbit shift from r²SCAN in VASP, lined up by the atoms' potentials in each slab's middle, and followed to the interface along any field there.", "check_against_measurements": {"summary": "The valence offsets were compared with published measurements on 103 pairs, whatever face was measured, and the conduction offsets on 40, many of them derived from measured gaps. They were 0.91 and 0.93 eV off (root mean square). Half of the valence offsets were within 0.38 eV, but 19 missed by over 1 eV, and the worst by 3.9 eV. Sorted afterwards, those with a face that is said to be made neutral by a partly filled plane, or with a warning of a field, did no better than predicting no change, and those with a gap of over 6 eV were about 1.2 eV off. The work and the dipole are unchecked. About a fifth of the library was added after this comparison: most of its magnets, ordered alloys and semimetals, every crystal of over 24 atoms, and those with Pr, Nd or a noble gas.", "properties": {"valence offset": {"bar": "missed, with a mean error in a change of 0.92 eV, against a bar of 0.35 and 1.76 for predicting no change", "least_change_taken_as_resolved": "0.95 eV"}, "conduction offset": {"bar": "missed, with a mean error in a change of 0.70 eV, against a bar of 0.35 and 1.42 for predicting no change", "least_change_taken_as_resolved": "0.95 eV"}}}, "known_limit": "Our DFT code often warns that a k-mesh, which is shifted off Γ, lacks the crystal's symmetry. For 107 bulk crystals with that warning, the HSE06 gaps were within 0.1 eV of VASP's. Its effect on the slabs is untested.", "warnings": ["Nothing tests how far the two crystals would react in time, or whether this interface could be grown. Other faces, endings or oxygen contents can give very different values."], "caution": "Some of these results are doubtful; see the notes after them.", "substrate": {"formula": "ScPtSb", "space_group": "F-43m", "lattice_lengths_A": [6.338, 6.338, 6.338], "face": "(100)", "cells_in_the_ending": 2, "outer_planes_before_relaxing": "Pt, Sc₂Sb₂ at 1.6 Å", "on_the_relaxed_bare_face": "each element's outermost atom lies at a depth of 0.0 Å for Pt, 1.0 Å for Sb and 1.2 Å for Sc", "hse06_gap_eV": 0.78, "r2scan_rvv10_gap_without_spin_orbit_coupling_eV": 0.75, "spin_orbit_coupling_included": true, "bare_ionisation_energy_eV": 3.98, "bare_electron_affinity_eV": 3.21}, "film": {"formula": "CdO", "space_group": "Fm-3m", "lattice_lengths_A": [4.706, 4.706, 4.706], "face": "(100)", "cells_in_the_ending": 1, "outer_planes_before_relaxing": "CdO, CdO at 2.4 Å", "on_the_relaxed_bare_face": "each element's outermost atom lies at a depth of 0.0 Å for O and 0.0 Å for Cd", "note": "The lattice lengths are the unstrained crystal's, and the bare levels the strained film's.", "hse06_gap_eV": 0.88, "r2scan_rvv10_gap_without_spin_orbit_coupling_eV": 0.06, "spin_orbit_coupling_included": true, "bare_ionisation_energy_eV": 5.71, "bare_electron_affinity_eV": 4.83}, "fit": "4 cells of CdO(100) on 2 of ScPtSb(100), with [01-1] along [001], in 40.2 Å² and 122 atoms; the film is strained by −4.8% and −4.8% in the plane and +5.6% along its normal", "values": {"valence_offset_eV": -2.52, "conduction_offset_eV": -2.42, "work_of_separation_J_per_m2": 1.43, "shortest_distance_across_A": 2.03, "interface_dipole_eV": -0.8, "alignment": "a broken gap (type III), with the lower conduction edge in CdO and the higher valence edge in ScPtSb"}, "standard_errors": {"valence_offset_eV": 0.2, "conduction_offset_eV": 0.2, "interface_dipole_eV": 0.2}, "definitions": {"valence_offset_eV": "The film's valence edge less the substrate's.", "conduction_offset_eV": "The film's conduction edge less the substrate's.", "work_of_separation_J_per_m2": "The energy to part the interface into two relaxed slabs, with the film still strained.", "shortest_distance_across_A": "The shortest distance between an atom of the substrate and one of the film.", "interface_dipole_eV": "How far joining raises the film's levels against the substrate's, from where a common vacuum level puts them.", "standard_errors": "Rough allowances for tied endings, a field in a slab, charge in r²SCAN's bands or a semimetal's gap on the k-mesh. They aren't statistical, and leave out the method's own error."}, "search": ["the learned potential PET-MAD, with D3's dispersion, relaxed 32 placings, and has a work of separation of 1.54 J/m² for this one", "ScPtSb(100) is made neutral by a partly filled outer plane, and ends, before relaxing and in 2 cells of its face, in Pt, Sc₂Sb₂ at 1.6 Å", "CdO ends, before relaxing and in one cell of its face, in CdO, CdO at 2.4 Å"], "other_endings": [], "bonding": "shortest distance across 2.03 Å (O–Sc, the film's atom first); contacts within 1.17 times their covalent radii and 0.7 Å of both atoms' shortest: O–Sc 5.0 per nm² at 2.03–2.07 Å, Cd–Pt 2.5 per nm² at 2.62 Å", "structure": {"cell_A": [[4.482, 4.482, 0.0], [-4.482, 4.482, 0.0], [0.0, 0.0, 60.48]], "symbols": "Pt Sc Sb Sc Sb Pt Pt Sc Sb Sc Sb Pt Pt Sc Sb Sc Sb Pt Pt Sc Sb Sc Sb Pt Pt Sc Sb Sc Sb Pt Pt Sc Sb Sc Sb Pt Pt Sc Sb Sc Sb Pt Cd O Cd O Cd O Cd O Cd O Cd O Cd O Cd O Cd O Cd O Cd O Cd O Cd O Cd O Cd O Cd O Cd O Cd O Cd O Cd O Cd O Cd O Cd O Cd O Cd O Cd O Cd O Cd O Cd O Cd O Cd O Cd O Cd O Cd O Cd O Cd O Cd O Cd O Cd O Cd O", "substrate_atoms": 42, "positions_from_the_learned_potential_A": [[-2.24, 4.48, 7.45], [4.45, 4.48, 8.63], [2.24, 6.55, 8.45], [0.03, 4.48, 8.63], [2.24, 2.42, 8.44], [0.0, 6.72, 10.15], [0.0, 2.24, 10.15], [2.24, 2.25, 11.71], [-0.0, 4.48, 11.73], [-2.24, 2.24, 11.71], [-4.48, 4.48, 11.73], [-2.24, 4.48, 13.3], [2.24, 4.48, 13.3], [0.0, 0.0, 14.88], [-2.24, 2.24, 14.88], [0.0, 4.48, 14.88], [2.24, 2.24, 14.88], [0.0, 6.72, 16.47], [0.0, 2.24, 16.47], [2.24, 2.24, 18.05], [0.0, 4.48, 18.05], [-2.24, 2.24, 18.05], [0.0, 0.0, 18.05], [-2.24, 4.48, 19.63], [2.24, 4.48, 19.63], [0.0, 0.0, 21.22], [-2.24, 2.24, 21.22], [0.0, 4.48, 21.22], [2.24, 2.24, 21.22], [0.0, 6.72, 22.8], [0.0, 2.24, 22.8], [2.24, 2.24, 24.37], [-0.0, 4.48, 24.4], [2.24, 6.72, 24.37], [4.48, 4.48, 24.41], [-2.25, 4.48, 25.94], [2.24, 4.47, 25.95], [-0.01, 8.76, 27.82], [2.07, 6.72, 27.47], [-0.01, 4.69, 27.72], [-2.09, 6.72, 27.47], [-0.01, 2.25, 28.33], [2.22, 6.42, 53.03], [-0.02, 6.42, 53.02], [-0.02, 6.42, 50.58], [2.22, 6.42, 50.57], [2.22, 6.42, 48.12], [-0.02, 6.42, 48.12], [-0.02, 6.42, 45.64], [2.22, 6.42, 45.64], [2.22, 6.42, 43.15], [-0.02, 6.42, 43.15], [-0.02, 6.42, 40.67], [2.22, 6.42, 40.67], [2.22, 6.42, 38.18], [-0.02, 6.42, 38.18], [-0.02, 6.42, 35.7], [2.22, 6.42, 35.7], [2.21, 6.42, 33.24], [-0.02, 6.43, 33.06], [-0.01, 6.57, 30.68], [2.26, 6.44, 30.9], [-0.02, 4.18, 53.03], [-2.26, 4.18, 53.02], [-2.26, 4.18, 50.58], [-0.02, 4.18, 50.57], [-0.02, 4.18, 48.12], [-2.26, 4.18, 48.12], [-2.26, 4.18, 45.64], [-0.02, 4.18, 45.64], [-0.02, 4.18, 43.15], [-2.26, 4.18, 43.15], [-2.26, 4.18, 40.67], [-0.02, 4.18, 40.67], [-0.02, 4.18, 38.18], [-2.26, 4.18, 38.18], [-2.26, 4.18, 35.7], [-0.02, 4.18, 35.7], [-0.01, 4.2, 33.33], [-2.25, 4.18, 33.01], [-2.13, 4.18, 30.58], [-0.0, 4.57, 29.73], [-0.02, 8.66, 53.03], [2.22, 4.18, 53.02], [2.22, 4.18, 50.58], [-0.02, 8.66, 50.57], [-0.02, 8.66, 48.12], [2.22, 4.18, 48.12], [2.22, 4.18, 45.64], [-0.02, 8.66, 45.64], [-0.02, 8.66, 43.15], [2.22, 4.18, 43.15], [2.22, 4.18, 40.67], [-0.02, 8.66, 40.67], [-0.02, 8.66, 38.18], [2.22, 4.18, 38.18], [2.22, 4.18, 35.7], [-0.02, 8.66, 35.7], [-0.02, 8.65, 33.36], [2.22, 4.18, 32.99], [2.12, 4.17, 30.57], [-0.03, 8.64, 29.86], [-2.26, 6.42, 53.03], [-0.02, 1.94, 53.02], [-0.02, 1.94, 50.58], [-2.26, 6.42, 50.57], [-2.26, 6.42, 48.12], [-0.02, 1.94, 48.12], [-0.02, 1.94, 45.64], [-2.26, 6.42, 45.64], [-2.26, 6.42, 43.15], [-0.02, 1.94, 43.15], [-0.02, 1.94, 40.67], [-2.26, 6.42, 40.67], [-2.26, 6.42, 38.18], [-0.02, 1.94, 38.18], [-0.02, 1.94, 35.7], [-2.26, 6.42, 35.7], [-2.24, 6.42, 33.24], [-0.02, 1.93, 33.2], [-0.01, 1.78, 30.93], [-2.28, 6.42, 30.91]], "relaxed_positions_A": [[-2.24, 4.48, 7.45], [4.45, 4.48, 8.63], [2.24, 6.55, 8.45], [0.03, 4.48, 8.63], [2.24, 2.42, 8.44], [0.0, 6.72, 10.15], [0.0, 2.24, 10.15], [2.24, 2.25, 11.71], [-0.0, 4.48, 11.73], [-2.24, 2.24, 11.71], [-4.48, 4.48, 11.73], [-2.24, 4.48, 13.3], [2.24, 4.48, 13.3], [0.0, 0.0, 14.88], [-2.24, 2.24, 14.88], [0.0, 4.48, 14.88], [2.24, 2.24, 14.88], [0.0, 6.72, 16.47], [0.0, 2.24, 16.47], [2.24, 2.24, 18.05], [0.0, 4.48, 18.05], [-2.24, 2.24, 18.05], [0.0, 0.0, 18.05], [-2.24, 4.48, 19.63], [2.24, 4.48, 19.63], [0.0, 0.0, 21.22], [-2.24, 2.24, 21.22], [0.0, 4.48, 21.22], [2.24, 2.24, 21.22], [0.0, 6.72, 22.8], [0.0, 2.24, 22.8], [2.24, 2.24, 24.38], [-0.0, 4.48, 24.4], [2.24, 6.72, 24.38], [4.48, 4.48, 24.41], [-2.24, 4.48, 25.92], [2.24, 4.48, 25.92], [-0.01, 8.73, 27.81], [2.1, 6.72, 27.45], [-0.0, 4.7, 27.73], [-2.11, 6.72, 27.45], [-0.0, 2.23, 28.37], [2.23, 6.42, 53.06], [-0.01, 6.42, 53.05], [-0.01, 6.42, 50.61], [2.23, 6.42, 50.6], [2.23, 6.42, 48.15], [-0.01, 6.42, 48.15], [-0.01, 6.42, 45.67], [2.23, 6.42, 45.67], [2.23, 6.42, 43.18], [-0.01, 6.42, 43.18], [-0.01, 6.42, 40.7], [2.23, 6.42, 40.7], [2.23, 6.42, 38.21], [-0.01, 6.42, 38.21], [-0.01, 6.42, 35.73], [2.23, 6.42, 35.73], [2.22, 6.42, 33.27], [-0.01, 6.42, 33.18], [-0.01, 6.57, 30.73], [2.24, 6.44, 30.98], [-0.01, 4.18, 53.06], [-2.25, 4.18, 53.05], [-2.25, 4.18, 50.61], [-0.01, 4.18, 50.6], [-0.01, 4.18, 48.15], [-2.25, 4.18, 48.15], [-2.25, 4.18, 45.67], [-0.01, 4.18, 45.67], [-0.01, 4.18, 43.18], [-2.25, 4.18, 43.18], [-2.25, 4.18, 40.7], [-0.01, 4.18, 40.7], [-0.01, 4.18, 38.21], [-2.25, 4.18, 38.21], [-2.25, 4.18, 35.73], [-0.01, 4.18, 35.73], [-0.01, 4.19, 33.34], [-2.24, 4.18, 33.11], [-2.14, 4.18, 30.55], [-0.0, 4.59, 29.75], [-0.01, 8.66, 53.06], [2.23, 4.18, 53.05], [2.23, 4.18, 50.61], [-0.01, 8.66, 50.6], [-0.01, 8.66, 48.15], [2.23, 4.18, 48.15], [2.23, 4.18, 45.67], [-0.01, 8.66, 45.67], [-0.01, 8.66, 43.18], [2.23, 4.18, 43.18], [2.23, 4.18, 40.7], [-0.01, 8.66, 40.7], [-0.01, 8.66, 38.21], [2.23, 4.18, 38.21], [2.23, 4.18, 35.73], [-0.01, 8.66, 35.73], [-0.01, 8.64, 33.37], [2.22, 4.18, 33.08], [2.12, 4.17, 30.56], [-0.02, 8.64, 29.88], [-2.25, 6.42, 53.06], [-0.01, 1.93, 53.05], [-0.01, 1.94, 50.61], [-2.25, 6.42, 50.6], [-2.25, 6.42, 48.15], [-0.01, 1.94, 48.15], [-0.01, 1.94, 45.67], [-2.25, 6.42, 45.67], [-2.25, 6.42, 43.18], [-0.01, 1.94, 43.18], [-0.01, 1.94, 40.7], [-2.25, 6.42, 40.7], [-2.25, 6.42, 38.21], [-0.01, 1.94, 38.21], [-0.01, 1.94, 35.73], [-2.25, 6.42, 35.73], [-2.24, 6.42, 33.27], [-0.01, 1.92, 33.24], [-0.01, 1.79, 30.95], [-2.26, 6.42, 30.98]], "largest_force_eV_per_A": 0.01}, "notes_on_the_results": {"warnings": ["The slab of ScPtSb carries a field, by which its levels are put 0.28 eV higher at the interface than in its middle. The values are less sure for that.", "ScPtSb's bare levels, and so the dipole, are those of its partly filled plane, and may be far from a real surface's. So may the line-up, where the crystals hardly bond.", "The slab of CdO carries a field, by which its levels are put 0.46 eV lower at the interface than in its middle. The values are less sure for that.", "r²SCAN all but closes CdO's gap, so its edges are less sure.", "In r²SCAN's narrower gaps the two crystals' bands overlap, so charge that passes between them may make the offsets too small."]}, "run_times": ["structure search with the learned potential PET-MAD and D3 (122 atoms): 202 s on 16 vCPUs (AMD EPYC).", "r²SCAN+rVV10 potentials and edges of a bulk crystal in our DFT code, 2 runs (2 to 3 atoms): 5 to 6 s each on 16 vCPUs (AMD EPYC).", "HSE06 band edges of a bulk crystal in our DFT code, 2 runs (2 to 3 atoms): 5 to 10 s each on 16 vCPUs (AMD EPYC).", "r²SCAN+rVV10 relaxation of a slab in our DFT code, 3 runs (42 to 122 atoms): 88 to 630 s each on 16 vCPUs (Intel Xeon).", "r²SCAN+rVV10 single point of a slab in our DFT code, 3 runs (42 to 122 atoms): 44 to 267 s each on 16 vCPUs (Intel Xeon)."]}